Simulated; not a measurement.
{"property": "segregation of a dopant, solute or vacancy to a planar fault", "host": "Nb", "host_structure": "bcc", "fault": "coherent twin boundary on (1 1 2)", "guest": "Ta on a site of Nb", "series": ["Guests on sites of Nb at the coherent twin boundary on (1 1 2) in bcc Nb"], "definition": "A segregation energy is that of the cell with the guest at a site, less that with it at the reference, 8.8 Å from the fault's middle. A negative one means that the fault binds the guest. The crystal is mirrored across the boundary. As the clean fault relaxed, its two sides moved 0.5 Å sideways from the ideal structure's.", "method": "r²SCAN, with plane waves and PAW, in a fixed periodic cell of 156 sites, in which the faults lie 18 Å apart and the guest 9.3 Å from its images. The learned potential PET-MAD, which knows no charge, relaxed 15 starts, with the guest or its neighbours pushed off each site. r²SCAN relaxed every atom, from each ideal site, keeping each start's symmetry, with each grain's centre held sideways. The plane waves faded out smoothly about a cutoff of 330 eV, with Gaussian smearing of 0.2 eV, and energies are taken to zero width. It was relaxed on 4×4×1 k-points, and its energy is on 7×6×2 (generalised). The DFT code's search for lower electronic states ran on each final structure, on the coarser mesh, and included magnetic ones. PBEsol and RPBE repeated the main sites as single points on r²SCAN's structures, at 300 and 300 eV. The structures were scaled by 0.991 for PBEsol and 1.008 for RPBE, which brings the pure host to that functional's own volume. There is no spin–orbit coupling, and no vibration or temperature. Neighbours are listed out to 3.49 Å, or to 1.22 times the nearest one's distance if that is more.", "known_errors": "These segregation energies haven't been checked against measurements. Wider or longer cells, or denser k-meshes, moved the energies of ten substitutional solutes in nonmagnetic elemental metals by 0.005 eV (5%) on average, and at most by 0.02. Larger cells weren't tried in compounds. A search with three times the starts and no symmetry changed one of 13 cases drawn at random, none of them an interstitial, by over 0.01 eV. That was Ni in TiN, by 0.06, which can leave its site in several directions. A metal's expansion is an estimate, corrected by the finer mesh's stress and a guessed stiffness, and can differ by 0.05 Å from its relaxed structure's.", "segregation_energy_on_the_site_nearest_the_fault's_middle_eV": {"r2SCAN": -0.027, "PBEsol": -0.025, "RPBE": -0.026}, "agreement": "The methods agree on the sign. They span 0.002, or 8% of their mean size.", "sites": [{"height_ang": -0.68, "segregation_energy_eV": {"r2SCAN": -0.027, "PBEsol": -0.025, "RPBE": -0.026}, "r2SCAN": {"without_the_guest": {"neighbours_ang": "1 Nb at 2.805, 2 Nb at 2.842, 2 Nb at 2.861, 1 Nb at 2.908, 4 Nb at 3.060, 1 Nb at 3.242, 2 Nb at 3.380", "bader_charge_e": 0.01}, "neighbours_ang": "1 Nb at 2.812, 2 Nb at 2.845, 2 Nb at 2.877, 1 Nb at 2.907, 2 Nb at 3.044, 2 Nb at 3.051, 1 Nb at 3.228, 2 Nb at 3.366", "move_off_the_site_ang": 0.01, "bader_charge_e": -0.19, "segregation_on_the_coarser_mesh_eV": -0.028}}, {"height_ang": -2.06, "segregation_energy_eV": {"r2SCAN": 0.045, "PBEsol": 0.038, "RPBE": 0.039}, "r2SCAN": {"without_the_guest": {"neighbours_ang": "1 Nb at 2.805, 1 Nb at 2.829, 4 Nb at 2.844, 2 Nb at 2.861, 1 Nb at 3.287, 2 Nb at 3.299, 2 Nb at 3.380", "bader_charge_e": -0.03}, "neighbours_ang": "1 Nb at 2.819, 1 Nb at 2.835, 4 Nb at 2.852, 2 Nb at 2.868, 1 Nb at 3.260, 2 Nb at 3.279, 2 Nb at 3.367", "move_off_the_site_ang": 0.02, "bader_charge_e": -0.23, "segregation_on_the_coarser_mesh_eV": 0.044}}, {"height_ang": -3.38, "segregation_energy_eV": {"r2SCAN": -0.005}, "r2SCAN": {"without_the_guest": {"neighbours_ang": "2 Nb at 2.846, 1 Nb at 2.851, 2 Nb at 2.861, 2 Nb at 2.866, 1 Nb at 2.908, 1 Nb at 3.242, 2 Nb at 3.289, 2 Nb at 3.299, 1 Nb at 3.320", "bader_charge_e": 0.02}, "neighbours_ang": "2 Nb at 2.852, 2 Nb at 2.867, 3 Nb at 2.873, 1 Nb at 2.916, 1 Nb at 3.220, 4 Nb at 3.275, 1 Nb at 3.300", "move_off_the_site_ang": 0.01, "bader_charge_e": -0.18, "segregation_on_the_coarser_mesh_eV": -0.006}}, {"height_ang": -7.44, "segregation_energy_eV": {"r2SCAN": -0.004}, "r2SCAN": {"without_the_guest": {"neighbours_ang": "5 Nb at 2.859, 3 Nb at 2.866, 1 Nb at 3.295, 4 Nb at 3.304, 1 Nb at 3.319", "bader_charge_e": 0.0}, "neighbours_ang": "4 Nb at 2.868, 3 Nb at 2.872, 1 Nb at 2.876, 1 Nb at 3.272, 4 Nb at 3.284, 1 Nb at 3.298", "move_off_the_site_ang": 0.0, "bader_charge_e": -0.2, "segregation_on_the_coarser_mesh_eV": -0.006}}, {"height_ang": -8.78, "role": "the reference", "stands_at_eV": 0.0, "r2SCAN": {"without_the_guest": {"neighbours_ang": "8 Nb at 2.861, 6 Nb at 3.305", "bader_charge_e": 0.0}, "neighbours_ang": "6 Nb at 2.867, 2 Nb at 2.873, 6 Nb at 3.285", "move_off_the_site_ang": 0.0, "bader_charge_e": -0.2}}], "relaxation_volume_at_the_reference_from_the_cell's_pressure_r2SCAN_ang3": 0.0, "clean_fault_r2SCAN": {"energy_mJ_per_m2": 239, "expansion_along_the_normal_ang": 0.03, "volume_for_each_site_ang3": 18.06}, "perfect_crystal_r2SCAN": {"space_group": "Im-3m (229)", "unstrained_cell_to_which_the_indices_refer": {"a_ang": 3.304, "b_ang": 3.304, "c_ang": 3.304, "alpha": 90.0, "beta": 90.0, "gamma": 90.0}, "bulk_modulus_at_fixed_shape_and_sites_GPa": 174}, "structures_r2SCAN": {"about": "The atoms are those nearest the guest, in Å from it, with z along the fault's normal.", "cell_ang": [[0.0, -9.344, 0.0], [8.583, 4.672, 0.0], [0.0, 0.0, 35.13]], "at_a_height_of_-0.68_ang": ["Ta 0.000 0.000 0.000", "Nb -0.596 0.000 2.748", "Nb 0.848 -2.338 -1.382", "Nb 0.848 2.338 -1.382", "Nb -2.875 0.000 0.007", "Nb 2.878 0.000 -0.001", "Nb -1.072 0.000 -2.702", "Nb 1.424 -2.323 1.356", "Nb 1.424 2.323 1.356", "Nb -1.428 2.326 1.363", "Nb -1.428 -2.326 1.363", "Nb 1.783 0.000 -2.691", "Nb -2.009 2.325 -1.374", "Nb -2.009 -2.325 -1.374", "Nb 2.271 0.000 2.737", "Nb -3.459 0.000 2.750", "Nb 3.711 -2.339 -1.382", "Nb 3.711 2.339 -1.382", "Nb 0.000 4.672 -0.001", "Nb -0.099 -2.336 -4.049", "Nb -0.099 2.336 -4.049", "Nb 0.355 -2.335 4.068", "Nb 0.355 2.335 4.068", "Nb -3.935 0.000 -2.704", "Nb 4.290 -2.336 1.366", "Nb 4.290 2.336 1.366"], "at_the_reference": ["Ta 0.000 0.000 0.000", "Nb 0.951 -2.343 -1.350", "Nb -0.951 2.343 1.350", "Nb 0.951 2.343 -1.350", "Nb -0.951 -2.343 1.350", "Nb 2.870 0.000 0.001", "Nb -2.870 0.000 -0.001", "Nb 0.959 0.000 2.708", "Nb -0.959 0.000 -2.708", "Nb 1.895 0.000 -2.682", "Nb -1.895 0.000 2.682", "Nb 1.901 -2.322 1.338", "Nb -1.901 2.322 -1.338", "Nb 1.901 2.322 1.338", "Nb -1.901 -2.322 -1.338", "Nb -3.815 2.336 1.347", "Nb 3.815 -2.336 -1.347", "Nb -3.815 -2.336 1.347", "Nb 3.815 2.336 -1.347", "Nb 0.000 4.672 0.000", "Nb 3.818 0.000 2.701", "Nb -3.818 0.000 -2.701", "Nb -0.002 -2.336 4.055", "Nb 0.002 -2.336 -4.055", "Nb -0.002 2.336 4.055", "Nb 0.002 2.336 -4.055"]}, "run_times": ["r²SCAN relaxation of the perfect crystal, in the DFT code (1 atoms): 10 s on 8 vCPUs (AMD EPYC).", "a search of a boundary's structures on the learned potential PET-MAD (26 atoms): 52 s on 16 vCPUs (AMD EPYC).", "r²SCAN relaxation of a fault, with single points of it and of the perfect crystal, in the DFT code (26 atoms): 2,596 s on 16 vCPUs (Intel Xeon).", "a search of a guest's sites and forms on the learned potential PET-MAD (156 atoms): 42 s on 16 vCPUs (AMD EPYC).", "r²SCAN runs of the wide cell without a guest, in the DFT code, 2 runs (156 atoms): 173 to 1,792 s each on 16 vCPUs (AMD EPYC 9755, Intel Xeon).", "r²SCAN relaxation and single point of a guest at one site, in the DFT code, 5 runs (156 atoms): 1,278 to 1,879 s each on 32 vCPUs (AMD EPYC, AMD EPYC 9755, Intel Xeon).", "PBEsol search for the perfect crystal's volume, in the DFT code (1 atoms): 4 s on 8 vCPUs (AMD EPYC).", "PBEsol single points on r²SCAN's structures, in the DFT code, 3 runs (156 atoms): 895 to 4,781 s each on 16 vCPUs (AMD EPYC 9755, Intel Xeon, Intel Xeon 6975P-C).", "RPBE search for the perfect crystal's volume, in the DFT code (1 atoms): 4 s on 8 vCPUs (AMD EPYC).", "RPBE single points on r²SCAN's structures, in the DFT code, 3 runs (156 atoms): 2,349 to 2,461 s each on 16 vCPUs (Intel Xeon)."]}